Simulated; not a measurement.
{"formula": "SrMg2(AsO4)2", "space_group": "P-1", "property": "orbital make-up of the electronic states", "method": {"name": "r²SCAN, with Löwdin's projections of the states", "program": "our DFT code", "known_error": "In our tests on 61 crystals, our DFT code and VASP agreed within 0.05 eV on a centre and 1 point on a share nine times in ten, but another choice of orbitals often changes a share by 10 to 60% of itself, and typically moves a centre by 0.1 eV, or by 0.3 for an early metal's d and 0.7 for a metal's p."}, "notes": ["Our DFT code projects the states on free atoms' orbitals, made orthogonal by Löwdin's method, and our own script averages over energy, so counts and shares are approximate.", "A shell's centre is the mean energy of the middle 80% of its filled states, over all its element's atoms, and its marks are the means around their 10% and 90% points. Its count includes its share of the bonds, so a formally empty shell has one too.", "What a shell has below the lowest energy that is counted, as in the 2s bands of N, O and F, is left out, so its count can be short.", "Energies are from the valence-band top, and states are counted down to −12 eV, or −17 for As 4s. A shell may have gaps between its marks, so its centre is a mean and needn't be a level. Weight in a distant band can pull a mark far out, and the centre too.", "The shares of the highest filled and the lowest empty state are means over any states that are degenerate with them. Those within 0.3 eV can differ, since a flatter band nearby can outweigh that state.", "The empty d shell of Sr is projected on for the shares, and not for the counts.", "The d shell of Sr is wide enough to take in part of the neighbours' states, so its weight in the filled states can be too high.", "The remaining notes are on the crystal's structure and ground state.", "The gap in r²SCAN is typically 20 to 30% too narrow, by our tests."], "caution": "Some of these results are doubtful; see the notes after them.", "structure": {"cell": {"a": 5.64, "b": 7.094, "c": 9.41, "alpha": 111.51, "beta": 100.95, "gamma": 98.58}, "sites": [["Sr", "2i", 0.2487, 0.2, 0.447], ["Mg", "2i", 0.1358, 0.8567, 0.0582], ["Mg", "2i", 0.4812, 0.3876, 0.1606], ["As", "2i", 0.103, 0.5779, 0.2579], ["As", "2i", 0.3455, 0.0238, 0.8019], ["O", "2i", 0.105, 0.9461, 0.8685], ["O", "2i", 0.1218, 0.399, 0.0833], ["O", "2i", 0.1562, 0.8178, 0.2614], ["O", "2i", 0.1706, 0.475, 0.7004], ["O", "2i", 0.2385, 0.9913, 0.6152], ["O", "2i", 0.3472, 0.5448, 0.3758], ["O", "2i", 0.4383, 0.1215, 0.1931], ["O", "2i", 0.4782, 0.7379, 0.0623]], "relaxed_in": "r²SCAN", "starting_structure": "a guess, made by putting other elements into another crystal's structure, and relaxing or resizing it with learned potentials"}, "values": {"filled_shells": {"As 4s": {"electrons_per_atom": 0.5, "centre_eV": -7.9, "lower_mark_eV": -8.2, "upper_mark_eV": -7.6}, "As 4p": {"electrons_per_atom": 1.2, "centre_eV": -4.38, "lower_mark_eV": -5.1, "upper_mark_eV": -3.0}, "O 2p": {"electrons_per_atom": 5.1, "centre_eV": -2.09, "lower_mark_eV": -5.2, "upper_mark_eV": -0.4}}, "shares_within_0.3_eV_of_the_valence_band_top_percent": {"O 2p": 97, "Sr 4d": 1, "the rest": 2}, "shares_within_0.3_eV_of_the_conduction_band_bottom_percent": {"O 2p": 17, "As 4s": 16, "As 4p": 1, "Sr 4d": 1, "the rest": 66}, "shares_of_the_highest_filled_state_percent": {"O 2p": 98, "the rest": 2}, "shares_of_the_lowest_empty_state_percent": {"As 4s": 15, "O 2p": 14, "As 4p": 1, "the rest": 70}}, "ground_state": {"method": "r²SCAN", "program": "our DFT code", "energy_above_hull_meV_per_atom": 0, "magnetic_order": "none"}, "notes_on_the_results": {"notes": ["The rest of the states lies in shells that aren't named, such as most elements' outer s, or in no orbital, as between the atoms. At the conduction-band bottom it is so large that the named shells are a poor description. Most metals' empty p shells aren't projected on, so their neighbours' counts and shares take in part of that weight."]}, "run_times": {"this_property": ["Our DFT code, r²SCAN single point with density of states, 2 runs (26 atoms, 60 k-points, 693-point k-mesh for the density of states): 87 to 94 s each on 16 vCPUs (AMD EPYC).", "Of these, the runs added for the analysis of the shells (methods run: r²SCAN) used 23 vCPU-minutes.", "Of these, the runs added for the analysis of the band edges (methods run: r²SCAN) used 25 vCPU-minutes.", "A calculation may also rest on runs that weren't added for it."]}}